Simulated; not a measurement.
{"formula": "Y3Ir8B6", "space_group": "Fmmm", "property": "plasma frequency and Fermi velocity", "method": {"name": "r²SCAN", "program": "The DFT code and BoltzTraP2 26.3.1", "known_error": "In our tests on 28 metals, its plasma frequencies missed the measured ones by 13% in the median and were mostly too high, most of all in the magnets Fe and FeSn, at 1.7 and 2.6 times the measured."}, "notes": ["BoltzTraP2 interpolated the bands from 433 irreducible k-points. The sums over the Fermi surface are at 300 K, without spin–orbit coupling. The plasma frequency is Drude's, unscreened. All electrons are taken to have one mean free path λ, which isn't calculated. Correlations that make electrons heavier are left out."], "structure": {"cell": {"a": 5.501, "b": 9.675, "c": 17.329}, "sites": [["Y", "4a", 0, 0, 0], ["Y", "8i", 0, 0, 0.179], ["Ir", "8f", 0.25, 0.25, 0.25], ["Ir", "8i", 0, 0, 0.4138], ["Ir", "16j", 0.25, 0.25, 0.0858], ["B", "8h", 0, 0.3301, 0], ["B", "16m", 0, 0.1518, 0.3255]], "relaxed_in": "r²SCAN", "starting_structure": "a guess, made by putting other elements into another crystal's structure, and relaxing or resizing it with learned potentials"}, "values": {"plasma_frequency_eV": 2.55, "rms_fermi_velocity_1e5_m_per_s": 4.69, "resistivity_times_mean_free_path_1e-16_ohm_m2": 37.2, "lowest_plasma_frequency_eV": 1.49, "highest_plasma_frequency_eV": 3.32, "resistivity_times_mean_free_path_along_best_axis_1e-16_ohm_m2": 21.6, "resistivity_times_mean_free_path_along_worst_axis_1e-16_ohm_m2": 128}, "ground_state": {"method": "r²SCAN", "program": "dft", "energy_above_hull_meV_per_atom": 0, "magnetic_order": "none"}, "notes_on_the_results": {"notes": ["The plasma frequency is 3.32 eV along b, 2.51 along a and 1.49 along c, with a root mean square of 2.55. On their own k-mesh, these sums have 0.15 states per eV and atom at the Fermi level.", "The resistivity times λ is 21.6 × 10⁻¹⁶ Ω m² along b, 37.7 along a and 128 along c, with a harmonic mean of 37.2."]}, "run_times": {"this_property": ["r²SCAN single point with band energies, 5 runs (17 atoms, 192 k-points): from 10 s (bands at 70 k-points) to 28 s (bands at 320 k-points) on 16 vCPUs (AMD EPYC), summing to 1.8 min.", "BoltzTraP2, band interpolation and Boltzmann transport, 3 runs (17 atoms, 5 bands): from 4 s (70 irreducible k-points) to 6 s (433 irreducible k-points) on 4 vCPUs (AMD EPYC), summing to 15 s.", "Together these used 29 vCPU-minutes."]}}